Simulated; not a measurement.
{"film": "amorphous In–Ga–Zn oxide (In:Ga:Zn = 1:4:1)", "defect": "an oxygen vacancy", "series": "Oxygen vacancies in amorphous In–Ga–Zn oxide (In:Ga:Zn = 1:4:1), from site to site", "method": "Plane-wave PAW DFT in our DFT code, at the one k-point (¼, ¼, ¼) and at the film's own fixed lattice. r²SCAN found the structures, with the middle of a smooth cutoff at 330 eV in the searches and then at 540 eV. HSE06, DD-PBE0 and HISS are single points at those structures, at 510 eV. DD-PBE0 has 1/ε∞ = 0.294 of exact exchange, by the film's calculated ε∞, and HISS is a double range-separated hybrid. An even number of electrons was relaxed without spin, and then tested for a lower magnetic state in r²SCAN, but in the hybrids only at saddles with a narrow gap. \"HSE06, relaxed\" is no single point, but has each structure converged again in HSE06. At each charge DFT relaxed starting structures about the site, and for a full shell that stayed there a learned potential proposed more. The lowest form at the site was taken, which needn't be the lowest in the cell. Where hops were searched, it then settled, step by step, into any lower minimum that it reaches with its electrons kept, either over less than 0.2 eV or, if that minimum is no hop away, by a way no higher than its lowest hop. Values are for the settled form unless they say otherwise. A vacancy lies at that O site of the perfect film which is left over when all O are matched to those by the least movement, so it can move while trapped electrons stay on some of the same metals. An ionised one often settles at another site, and its main level then includes that move. Annealing, which wasn't done, would let an ionised one find lower sites and the glass close up further about it, and so raise its levels. A hop moves an O or H by over 1.5 Å to another site, or changes what an H is bonded to. It keeps any trapped electrons at every minimum and saddle on its way, and in r²SCAN has a barrier back of at least 0.15 eV. Its barrier is r²SCAN's highest saddle over the start, with no zero-point energy or correction for images. Where it has several, those within 0.1 eV of that one were tested too, and some lower ones, as where its prefactor is large. Its rate adds the waiting time over any of them that lengthens the wait by a quarter or more in some method. An untested one may still be the slowest. A rate is along that one way, and counts no time in any minimum but the start. A hop's end may fall further. A single hop may be undone, so these aren't the activation energies of diffusion. Climbing-image nudged elastic bands (NEBs) ran towards the likeliest neighbouring minima. A saddle was sought at each hump, and any that converged was relaxed down both sides, until saddles, or NEBs with no hump, joined the two ends, or a few rounds had run. The lowest hops found are given, with each sort of end in turn. Rates are from harmonic transition-state theory with quantum modes and no thermal expansion, times Skodje and Truhlar's tunnelling factor for a parabolic barrier. A prefactor is one saddle's rate divided by exp(−barrier/kT), so it includes the zero-point energy, which the barrier leaves out. Every method's rate has r²SCAN's prefactor, in which any other mode within 15 cm⁻¹ of zero counts as 15. The modes are the whole cell's, at the lower cutoff. Structures and charges are r²SCAN's. In, Ga and Zn count as bonded to O within 2.65, 2.35 and 2.5 Å, and to H within 2.45, 2.2 and 2.25. A bond to O is broken or made if it passes that by 0.15 Å on both sides. Coordinates are in Å from the O, the vacant site, the H or the middle of two H.", "film's_making": "The film is modelled by 8 cubic, periodic and stoichiometric cells of 174 atoms, with no surface and no hydrogen of their own. A learned potential cooled each from a melt, at 10 K/ps from 1,900 to 700 K, at no pressure. r²SCAN relaxed the cells to zero pressure, though a cube keeps a shear stress of about 1 GPa, and aged them: it put a vacancy (neutral, and +2) or a proton at each O, or a hydride beside each metal atom, relaxed, undid that and relaxed again, and kept any form that was over 0.04 eV lower with no O–O or metal–metal bond. A wider search can still find lower ones. A sputtered or ALD film isn't made so, and its structure may differ.", "known_errors": "At 34 sites r²SCAN's search was repeated with twice the effort and another seed. Of their 50 lowest barriers, 37 stayed within 0.05 eV. The rest moved by a median of 24%, and three several-fold, mostly as the defect began in another form. At the full cutoff and with opposite finite differences, 12 hops' r²SCAN prefactors moved by 0.08 of a decade (root mean square; 20%), but the harmonic approximation itself wasn't tested. Converged again in cells eight times as large, in r²SCAN at the lower cutoff, 61 barriers moved by 0.10 eV (root mean square; 12% of their mean), and most where the defect rearranges the film widely. Nine more had saddles whose filled level lay over r²SCAN's conduction edge or within 0.3 eV of it, and at least four of those ionised. Even with their electrons kept at the defect, the nine fell by 25% on average (17% in HSE06 at those structures), and two by over 75%. At the same structures, 31 r²SCAN barriers differed in VASP by 0.05 eV (root mean square; 6%). Against the RPA at the same structures, 36 barriers of defects with H were on average 12% lower in r²SCAN, and 7 to 8% in HSE06 and DD-PBE0, while HISS's scattered by 12%. For 24 of bare vacancies, the root mean square difference was 5% in HSE06 and DD-PBE0, 10% in r²SCAN and 14% in HISS. ", "lab_check": "We found no measured barrier or rate that is known to be this defect's, so these values are unchecked. Models of films' anneals and transistors' drift that were built on like calculations have missed their tests against measurements.", "cell": {"atoms": "In12 Ga48 Zn12 O102", "side_Å": 12.86, "film's_density_g/cm³": 5.53}, "site": "cell 5, site 144 (GaZn2), an O that was chosen at random, apart from its cell's others", "charges": [{"charge": "+2", "start": {"vacant_O_site_in_the_perfect_film,_which_isn't_the_chosen_one": {"its_metals_(and_how_many_O_each_has)": "Ga at 1.82 Å (4 O), Zn at 2.00 Å (4 O), In at 2.18 Å (6 O)", "Bader_charge_e": -1.31, "electron's_potential_energy_over_the_mean_at_O_eV": 0.75}}, "search": "22 relaxations at neighbouring places, 62 NEBs and 73 saddles", "hops": [{"hop": "the vacancy moves", "saddles_on_the_way": 2, "film's_change": {"furthest_move": "O by 1.99 Å", "move_over_0.5_Å": "3 O, 2 Zn and 1 Ga", "bonds_broken": "2 Ga–O and 1 Zn–O", "bonds_made": "1 In–O, 1 Ga–O and 1 Zn–O"}, "saddle": {"its_unstable_mode_moves_most": "O", "moving_O's_metals": "Ga at 1.82 Å (5 O), Zn at 1.87 Å (4 O), In at 2.48 Å (6 O)", "atoms_within_3.5_Å_of_the_moving_O_xyz": "O 0.00 0.00 0.00; Ga -0.07 -1.79 0.33; Zn -1.37 1.20 0.44; In 1.05 -0.17 -2.24; Ga 2.39 0.16 0.93; O 0.75 -2.15 -1.37; O 2.45 0.71 -0.86; O 2.04 -1.67 0.95; O -1.96 -2.06 -0.32; O -0.47 2.88 0.54; O 0.74 1.85 -2.62; O 2.10 1.67 2.04; O -3.29 0.57 -0.64; Ga -2.92 -1.02 -1.43; O -2.67 0.99 1.92", "imaginary_wavenumber_cm⁻¹": 87}, "end": {"metals_about_the_emptied_site": "Ga2Zn"}, "end_over_the_start_eV": {"r²SCAN": -0.37, "HSE06": -0.39, "DD-PBE0": -0.41, "HISS": -0.45, "HSE06, relaxed": -0.39}, "barrier_eV": {"r²SCAN": 0.34, "HSE06": 0.37, "DD-PBE0": 0.37, "HISS": 0.39, "HSE06, relaxed": 0.37}, "barrier's_range_across_methods": {"eV": 0.06, "percent_of_their_mean": 15}, "zero-point_change_eV": 0.0, "rates": {"100 °C": {"prefactor_THz": 3.6, "log10_of_the_rate_per_second": {"r²SCAN": 8.0, "HSE06": 7.6, "DD-PBE0": 7.6, "HISS": 7.2, "HSE06, relaxed": 7.6}, "range_in_decades": 0.7}, "250 °C": {"prefactor_THz": 3.8, "log10_of_the_rate_per_second": {"r²SCAN": 9.3, "HSE06": 9.1, "DD-PBE0": 9.0, "HISS": 8.8, "HSE06, relaxed": 9.0}, "range_in_decades": 0.5}, "400 °C": {"prefactor_THz": 3.9, "log10_of_the_rate_per_second": {"r²SCAN": 10.1, "HSE06": 9.8, "DD-PBE0": 9.8, "HISS": 9.6, "HSE06, relaxed": 9.8}, "range_in_decades": 0.4}}}, {"hop": "the vacancy moves", "saddles_on_the_way": 2, "film's_change": {"furthest_move": "O by 1.84 Å", "move_over_0.5_Å": "2 O and 1 Ga", "bonds_broken": "1 In–O and 2 Ga–O", "bonds_made": "1 Ga–O and 1 Zn–O"}, "saddle": {"its_unstable_mode_moves_most": "O", "moving_O's_metals": "Ga at 1.75 Å (3 O), Ga at 1.91 Å (5 O), Zn at 2.45 Å (4 O)", "atoms_within_3.5_Å_of_the_moving_O_xyz": "O 0.00 0.00 0.00; Ga -1.32 0.33 -1.10; Ga 1.68 -0.54 0.72; Zn 0.61 2.17 0.95; Ga -0.85 -2.14 1.39; O 0.99 -1.91 1.68; O -2.04 1.81 -0.34; O 2.10 1.09 1.42; O 2.50 -0.87 -0.98; O -1.92 -0.82 2.25; O -0.77 2.14 2.25; O -1.77 -0.31 -2.69; Ga -1.10 0.57 3.11", "imaginary_wavenumber_cm⁻¹": 148}, "end": {"metals_about_the_emptied_site": "Ga3"}, "end_over_the_start_eV": {"r²SCAN": 0.28, "HSE06": 0.22, "DD-PBE0": 0.19, "HISS": 0.17, "HSE06, relaxed": 0.21}, "barrier_eV": {"r²SCAN": 0.48, "HSE06": 0.42, "DD-PBE0": 0.39, "HISS": 0.37, "HSE06, relaxed": 0.41}, "barrier's_range_across_methods": {"eV": 0.11, "percent_of_their_mean": 27}, "zero-point_change_eV": 0.01, "rates": {"100 °C": {"prefactor_THz": 4.0, "log10_of_the_rate_per_second": {"r²SCAN": 6.1, "HSE06": 7.0, "DD-PBE0": 7.3, "HISS": 7.6, "HSE06, relaxed": 7.0}, "range_in_decades": 1.5}, "250 °C": {"prefactor_THz": 4.7, "log10_of_the_rate_per_second": {"r²SCAN": 8.0, "HSE06": 8.6, "DD-PBE0": 8.9, "HISS": 9.1, "HSE06, relaxed": 8.7}, "range_in_decades": 1.1}, "400 °C": {"prefactor_THz": 5.0, "log10_of_the_rate_per_second": {"r²SCAN": 9.1, "HSE06": 9.6, "DD-PBE0": 9.8, "HISS": 9.9, "HSE06, relaxed": 9.6}, "range_in_decades": 0.8}}}, {"hop": "the vacancy moves", "saddles_on_the_way": 4, "at_the_highest": "a rearrangement on the way", "film's_change": {"furthest_move": "O by 3.12 Å", "move_over_0.5_Å": "2 O, 1 In, 2 Zn and 1 Ga", "bonds_broken": "3 In–O and 2 Zn–O", "bonds_made": "2 In–O, 1 Ga–O and 3 Zn–O"}, "saddle": {"its_unstable_mode_moves_most": "O", "moving_O's_metals": "Ga at 1.86 Å (4 O), Ga at 1.91 Å (5 O), Zn at 2.02 Å (4 O)", "atoms_within_3.5_Å_of_the_moving_O_xyz": "O 0.00 0.00 0.00; Ga 0.42 -1.57 -0.92; Ga -0.71 1.65 -0.65; Zn 1.43 0.47 1.35; O -1.69 0.72 -2.04; O 0.81 -2.63 0.61; O 0.87 2.45 -1.12; O 0.20 0.37 2.86; O -0.53 2.58 1.29; Zn -2.74 -0.28 1.21; O -0.90 -2.06 -2.08; O 1.91 -1.59 -2.10; O 2.29 2.19 1.39; O 2.92 -0.72 1.73", "imaginary_wavenumber_cm⁻¹": 34}, "end": {"metals_about_the_emptied_site": "In2Zn"}, "end_over_the_start_eV": {"r²SCAN": -0.21, "HSE06": -0.19, "DD-PBE0": -0.18, "HISS": -0.14, "HSE06, relaxed": -0.19}, "barrier_eV": {"r²SCAN": 0.65, "HSE06": 0.64, "DD-PBE0": 0.66, "HISS": 0.71, "HSE06, relaxed": 0.64}, "barrier's_range_across_methods": {"eV": 0.07, "percent_of_their_mean": 11}, "zero-point_change_eV": -0.01, "other_saddles_that_slow_it": [{"over_r²SCAN's_highest_eV": {"r²SCAN": -0.1, "HSE06": -0.04, "DD-PBE0": -0.02, "HISS": 0.01}, "imaginary_wavenumber_cm⁻¹": 72, "zero-point_change_eV": -0.03, "prefactor_THz": {"100 °C": 0.94, "250 °C": 0.77, "400 °C": 0.71}}], "rates": {"100 °C": {"prefactor_THz": 0.39, "log10_of_the_rate_per_second": {"r²SCAN": 2.8, "HSE06": 2.9, "DD-PBE0": 2.6, "HISS": 1.8, "HSE06, relaxed": 2.9}, "range_in_decades": 1.1}, "250 °C": {"prefactor_THz": 0.35, "log10_of_the_rate_per_second": {"r²SCAN": 5.3, "HSE06": 5.3, "DD-PBE0": 5.1, "HISS": 4.5, "HSE06, relaxed": 5.3}, "range_in_decades": 0.8}, "400 °C": {"prefactor_THz": 0.34, "log10_of_the_rate_per_second": {"r²SCAN": 6.6, "HSE06": 6.6, "DD-PBE0": 6.5, "HISS": 6.0, "HSE06, relaxed": 6.7}, "range_in_decades": 0.6}}, "notes": ["Its rates count the other saddle given too, while the barrier and the prefactor beside them are those of r²SCAN's highest alone. A height over it is from single points at both saddles, as the search left them, with spin tested only at a narrow gap. Relaxed HSE06 takes HSE06's."]}]}, {"charge": "0", "start": {"vacant_O_site_in_the_perfect_film": {"its_metals_(and_how_many_O_each_has)": "Ga at 1.81 Å (4 O), Zn at 1.89 Å (4 O), Zn at 1.98 Å (5 O)", "Bader_charge_e": -1.3, "electron's_potential_energy_over_the_mean_at_O_eV": 0.49}, "trapped_electrons": {"of_the_highest_filled_level": "Zn with 3 O has 19% (and gains 0.63 e), Ga with 3 O has 16% (and gains 0.57 e), Zn with 3 O has 7% (and gains 0.13 e)", "closest_of_those_metals": "Zn–Ga at 2.40 Å, against 3.36 in the perfect film"}}, "search": "15 relaxations at neighbouring places, 13 NEBs and 12 saddles", "ionising": "It can give electrons to the conduction band. In r²SCAN the lowest such way found has its top 1.54 eV over the start. That is only an upper bound, and has no rate, since the band lies well over its true edge at this k-point. That way is lower than any hop that was found at this charge, so in r²SCAN it would probably ionise first.", "hops": [{"hop": "the vacancy moves", "saddles_on_the_way": 1, "film's_change": {"furthest_move": "O by 3.05 Å", "move_over_0.5_Å": "2 O, 1 Ga and 1 In", "bonds_broken": "2 In–O and 1 Ga–O", "bonds_made": "1 In–O, 1 Ga–O and 2 Zn–O"}, "saddle": {"its_unstable_mode_moves_most": "O", "moving_O's_metals": "Ga at 1.95 Å (4 O), Ga at 2.01 Å (4 O), Zn at 2.13 Å (4 O), In at 2.36 Å (4 O)", "atoms_within_3.5_Å_of_the_moving_O_xyz": "O 0.00 0.00 0.00; Ga 0.16 -1.09 1.60; Ga -0.72 1.84 0.32; Zn -1.84 -1.08 0.01; In 2.02 1.21 0.03; O -2.40 1.08 -0.01; O -0.94 0.03 2.53; O 1.97 -1.13 1.60; O -1.41 1.13 -2.83; O -2.75 -1.15 -1.72; O -0.81 2.73 1.97; Ga -2.87 0.65 -1.85", "imaginary_wavenumber_cm⁻¹": 314}, "end": {"trapped_electrons": {"in_a_bond_whose_level_is_mixed_with_r²SCAN's_highest_valence_state,_or_lies_under_it": "In with 3 O (and gains 0.61 e), Ga with 3 O (and gains 0.62 e)", "closest_of_those_metals": "In–Ga at 2.66 Å, against 3.39 in the perfect film"}, "metals_about_the_emptied_site": "InGa2"}, "end_over_the_start_eV": {"r²SCAN": -0.43, "HSE06": -0.5, "DD-PBE0": -0.5, "HISS": -0.43, "HSE06, relaxed": -0.49}, "barrier_eV": {"r²SCAN": 1.83, "HSE06": 2.01, "DD-PBE0": 2.16, "HISS": 2.53, "HSE06, relaxed": 2.01}, "barrier's_range_across_methods": {"eV": 0.7, "percent_of_their_mean": 33}, "zero-point_change_eV": -0.08, "rates": {"100 °C": {"prefactor_THz": 190.0, "log10_of_the_rate_per_second": {"r²SCAN": -10.5, "HSE06": -12.8, "DD-PBE0": -15.0, "HISS": -20.0, "HSE06, relaxed": -12.9}, "range_in_decades": 9.5}, "250 °C": {"prefactor_THz": 130.0, "log10_of_the_rate_per_second": {"r²SCAN": -3.5, "HSE06": -5.2, "DD-PBE0": -6.7, "HISS": -10.3, "HSE06, relaxed": -5.3}, "range_in_decades": 6.8}, "400 °C": {"prefactor_THz": 110.0, "log10_of_the_rate_per_second": {"r²SCAN": 0.3, "HSE06": -1.0, "DD-PBE0": -2.1, "HISS": -4.9, "HSE06, relaxed": -1.0}, "range_in_decades": 5.3}}, "notes": ["At the saddle, in HISS, two electrons are unpaired, though the structure was found without spin."]}]}], "note_on_the_runs": "A run of rough relaxations has up to four, with the time of all and the steps of the longest.", "run_times": ["rough r²SCAN relaxations of a search, in our DFT code, 12 runs (173 atoms): 125 to 1,665 s each on 4 vCPUs (AMD EPYC, Intel Xeon).", "rough r²SCAN bands, with their saddles and descents, in our DFT code, 53 runs (173 atoms): 227 to 5,764 s each on 4 vCPUs (AMD EPYC, Intel Xeon).", "rough r²SCAN bands, with their saddles and descents, in our DFT code, 22 runs (173 atoms): 117 to 1,252 s each on 8 vCPUs (AMD EPYC, Intel Xeon).", "r²SCAN saddle search and single point, in our DFT code, 5 runs (173 atoms): 293 to 1,386 s each on 8 vCPUs (AMD EPYC, Intel Xeon).", "single points in HSE06, DD-PBE0, HISS, with the search for lower states, in our DFT code, 5 runs (173 atoms): 42 to 154 s each on one H100.", "HSE06 saddle search and single point, in our DFT code, 4 runs (173 atoms): 28 to 45 s each on one H100.", "r²SCAN relaxation and single point, in our DFT code, 4 runs (173 atoms): 225 to 778 s each on 8 vCPUs (AMD EPYC, Intel Xeon).", "HSE06 relaxation and single point, in our DFT code, 2 runs (173 atoms): 32 s each on one H100.", "the whole cell's rough r²SCAN force constants, by finite differences, in our DFT code, 4 runs (173 atoms): 3,607 to 4,408 s each on 16 vCPUs (AMD EPYC).", "single points in HSE06, DD-PBE0, HISS, with the search for lower states, in our DFT code, 3 runs (173 atoms): 1,007 to 1,941 s each on 16 vCPUs (AMD EPYC, Intel Xeon).", "HSE06 relaxation and single point, in our DFT code, 2 runs (173 atoms): 544 to 645 s each on 16 vCPUs (AMD EPYC, Intel Xeon).", "the whole cell's rough r²SCAN force constants, by finite differences, in our DFT code, 4 runs (173 atoms): 179 to 212 s each on one H100.", "single points in r²SCAN, HSE06, DD-PBE0, HISS, with the search for lower states, in our DFT code, 3 runs (173 atoms): 41 to 58 s each on one H100."]}